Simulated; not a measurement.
{"series": "Core-level shifts of Ge in wurtzite GaN", "what_changes": "its site, its partner and the charge", "about": "These values are gathered from the members' own records, and the series may have further members that aren't given here. A pair of members is compared in the methods that have both. The methods disagree on it if two put it in opposite orders, each by more than any stated margin, and it's otherwise too close to tell if one is within that margin. Signs are counted likewise. A percentage is null where the mean size is within the margin. Agreement between methods doesn't show that they're right.", "quantities": [{"quantity": "its Ge 2p shift, against the line of Ge_Ga(+1) in the same crystal, in eV", "methods_and_checks": ["Each is a ΔSCF shift in VASP, with a whole core hole, on r²SCAN's structure in a cell of 156 sites, and is positive for a higher binding energy. A small v is a vacancy. This method missed its lab check: r²SCAN's shifts of hosts' atoms were a mean 56% off those measured for the same bonds at surfaces, at interfaces and in films, mostly too large at charged defects and too small at neutral ones, and its shifts of guests were 89% off. That of Si–H in silicon had the wrong sign, and no metal's line was checked."], "members": [{"member": "Al_Ga–Ge_Ga(+1)", "note": "The Ge has 4 N at 1.88 to 1.89 Å.", "r²SCAN": 0.0, "HSE06": 0.0, "PBEsol": 0.0}, {"member": "As_N–Ge_Ga(+1)", "note": "The Ge has 3 N at 1.88 Å and 1 As at 2.24 Å.", "r²SCAN": -0.36, "HSE06": -0.37, "PBEsol": -0.35}, {"member": "Be_Ga–Ge_Ga(0)", "note": "The Ge has 4 N at 1.86 to 1.91 Å.", "r²SCAN": -0.5, "HSE06": -0.51, "PBEsol": -0.49}, {"member": "Ca_Ga–Ge_Ga(0)", "note": "The Ge has 4 N at 1.83 to 1.91 Å.", "r²SCAN": -0.54, "HSE06": -0.54, "PBEsol": -0.53}, {"member": "Cd_Ga–Ge_Ga(0)", "note": "The Ge has 4 N at 1.83 to 1.90 Å.", "r²SCAN": -0.52, "HSE06": -0.53, "PBEsol": -0.51}, {"member": "F_N–Ge_Ga(+1)", "note": "The Ge has 3 N at 1.97 to 1.98 Å.", "r²SCAN": -1.44, "HSE06": -1.45, "PBEsol": -1.34}, {"member": "Ge_Ga–F_i(0)", "note": "The Ge has 4 N at 1.92 to 1.94 Å and 1 F at 1.95 Å.", "r²SCAN": -0.49, "HSE06": -0.5, "PBEsol": -0.51}, {"member": "Ge_Ga–H_i(0)", "note": "The Ge has 1 H at 1.66 Å and 4 N at 1.92 to 2.02 Å.", "r²SCAN": -0.95, "HSE06": -0.95, "PBEsol": -0.95}, {"member": "Ge_Ga–In_Ga(+1)", "note": "The Ge has 4 N at 1.86 to 1.89 Å.", "r²SCAN": -0.05, "HSE06": -0.05, "PBEsol": -0.05}, {"member": "Ge_Ga–Li_Ga(-1)", "note": "The Ge has 4 N at 1.82 to 1.90 Å.", "r²SCAN": -0.97, "HSE06": -0.99, "PBEsol": -0.95}, {"member": "Ge_Ga–Mg_Ga(0)", "note": "The Ge has 4 N at 1.84 to 1.90 Å.", "r²SCAN": -0.49, "HSE06": -0.5, "PBEsol": -0.48}, {"member": "Ge_Ga–N_i(0)", "note": "The Ge has 4 N at 1.76 to 1.90 Å.", "r²SCAN": -1.02, "HSE06": -1.02, "PBEsol": -0.99}, {"member": "Ge_Ga–O_N(0)", "note": "The Ge has 3 N at 1.99 to 2.00 Å.", "r²SCAN": -1.97, "HSE06": -1.99, "PBEsol": -1.86}, {"member": "Ge_Ga–P_N(+1)", "note": "The Ge has 3 N at 1.88 Å and 1 P at 2.18 Å.", "r²SCAN": -0.31, "HSE06": -0.31, "PBEsol": -0.3}, {"member": "Ge_Ga–Sc_Ga(+1)", "note": "The Ge has 4 N at 1.86 to 1.89 Å.", "r²SCAN": -0.07, "HSE06": -0.06, "PBEsol": -0.07}, {"member": "Ge_Ga–Zn_Ga(0)", "note": "The Ge has 4 N at 1.85 to 1.89 Å.", "r²SCAN": -0.51, "HSE06": -0.51, "PBEsol": -0.49}, {"member": "Ge_Ga–v_Ga(-2)", "note": "The Ge has 4 N at 1.79 to 1.91 Å.", "r²SCAN": -1.45, "HSE06": -1.47, "PBEsol": -1.42}, {"member": "Ge_Ga–v_N(0)", "note": "The Ge has 3 N at 1.98 Å.", "r²SCAN": -2.01, "HSE06": -2.03, "PBEsol": -1.93}, {"member": "Ge_N(-1)", "note": "The Ge has 4 Ga at 2.21 to 2.22 Å.", "r²SCAN": -4.64, "HSE06": -4.79, "PBEsol": -4.35}], "agreement": {"margin": 0.1, "all methods": {"on_each_member's_sign": {"agree": 16, "disagree": 0, "too_close_to_tell": 3}, "on_each_pair's_order": {"agree": 147, "disagree": 0, "too_close_to_tell": 24}}, "HSE06 against r²SCAN": {"on_each_member's_sign": {"agree": 16, "disagree": 0, "too_close_to_tell": 3}, "on_each_pair's_order": {"agree": 147, "disagree": 0, "too_close_to_tell": 24}, "mean_difference": -0.0147, "mean_absolute_difference_as_percent_of_the_mean_size": 1.6, "mean_absolute_difference_in_changes_between_members_as_percent_of_their_mean_size": 2.3}, "PBEsol against r²SCAN": {"on_each_member's_sign": {"agree": 16, "disagree": 0, "too_close_to_tell": 3}, "on_each_pair's_order": {"agree": 147, "disagree": 0, "too_close_to_tell": 24}, "mean_difference": 0.0379, "mean_absolute_difference_as_percent_of_the_mean_size": 4.2, "mean_absolute_difference_in_changes_between_members_as_percent_of_their_mean_size": 5.9}}}]}